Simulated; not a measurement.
{"series": "Thermal ALD from Co(iPr-dad)2 and SiH3CH3", "what_changes": "the film or its face", "about": "These values are gathered from the members' own records, and the series may have further members that aren't given here. A pair of members is compared in the methods that have both. The methods disagree on it if two put it in opposite orders, each by more than any stated margin, and it's otherwise too close to tell if one is within that margin. Signs are counted likewise. A percentage is null where the mean size is within the margin. Agreement between methods doesn't show that they're right.", "quantities": [{"quantity": "the lowest temperature at which one dose of the precursor by itself leaves a C atom a nm² in broken ligands, in K", "methods_and_checks": ["Our own mean-field simulations of thermal ALD on one face of the film, every 25 °C from 50 to 650 °C, with rate constants from plane-wave DFT: rev-vdW-DF2's structures and vibrations, and each functional's single points. Doses are 10 Pa of the precursor for 2 s and 100 Pa of each co-reactant for 10 s. optB88-vdW is close kin to rev-vdW-DF2, and RPBE has no dispersion, which can give a molecule a false barrier to landing. The model has only the film's own surface and buries free carbon only where a quantity says so, so it can miss the decomposition that ends a real window. It assumes that by-products never return, so that an uphill cycle can run, that a dose of Si or B limits itself, and that just one layer of a compound film can react in a cycle, and mixes freely. It also assumes that H and a co-reactant's own species don't crowd the precursor's, though in DFT's layers they do. Many windows rest on that, so a note gives rev-vdW-DF2's value with shared crowding where it differs. Each cycle has its own list of steps, whose choice can change a carbon-bearing precursor's growth hundreds of times, and decide whether there is any. A full layer can jam, since a step's products need their whole size in it, which can give a false lack of growth. Growth can be very sensitive to those sizes: making one residue 7% smaller cut one cycle's a hundredfold, and giving fragments that differ only in H their own sizes, in place of one, moved some onsets by over 200 K, in several functionals alike. Growth counts as the film's where it's near its composition, the precursor doesn't go on depositing with its residues, and no one foreign solid stays favoured, with over one atom a nm² of its foreign elements on the face, through all the doses (in unlimited growth, the precursor's) of the last cycle, or of most of the last ones where they swing. One usually is after some dose, so a real film may be impure. Growth doesn't count as self-limited where a longer dose of the precursor, or of a co-reactant with Al or Zn, was found to raise the deposit steeply, to several layers. All four functionals put every checked deposition from a halide, a carbonyl or RuO4 too far uphill, by about half of its enthalpy's mean size, so a lack of growth, or etching, may be false even where they agree. This model missed our pass mark against published processes (70% of each outcome right, and temperatures within 50 K, better than guessing their median and 75% in order). So did an earlier version, whose cases guided its changes. It ran at its own doses, on flat faces, and is fitted to no case, but wasn't built blind to any. Growth counted, self-limited or not, at any temperature that the paper tried, unless one foreign solid stayed favoured. The figures are rev-vdW-DF2's. Its new cases are too few for a pass. Of 6 processes that grew the metal, it grew it in 3, but all of those are just old cases with one more dose. In 6 that grew an oxide or a nitride, it grew no metal, but nothing else either. For 7 precursors, its temperatures of decomposition were a mean 219 K from the published ones (42% of the absolute temperature; +162 K with its sign), or 120 K (23%; +40 K) if their carbon can become graphite, against 85 K for guessing their median. Many of the published ones are only upper bounds, and one is disputed. On the old cases, which are no test of the changes, it grew the metal in 19 of the 24 that did (RPBE in 4, and rev-vdW-DF2 in 2 if every adsorbate crowds every other), and wrongly in 3 of the 11 that didn't. It was off by 78 K (16%; +58 K) in 18 lowest reported temperatures of growth, against 47 K for guessing, and by 267 K (50%; +255 K) in 8 of decomposition, or 126 K (24%; +37 K) with graphite, against 86 K. Temperatures outside 50 to 650 °C count as those ends, and without graphite 9 of the 15 precursors didn't decompose below 650 °C. Most of the processes that grew the metal burn the ligands of Ru, Rh or Ir, and none confirms the model's growth from a chloride, or of a silicide or an aluminide. The model also missed our pass mark on published processes for Co, Cu, Ni, Pt, W and four nitrides, with no silicide or aluminide among them. They were listed beforehand, but the model was then changed after runs on closely related cycles, and a few weren't calculated. In rev-vdW-DF2 it grew the metal in 13 of 15 that did (7 if every adsorbate crowds every other, and 4 in RPBE), though two of those were only a Cu precursor's own decomposition. The count stayed at 13 until more of nitrogen's steps were added, which made it 14, but that came after these results had been seen, so the gain is no test. It grew the metal in just 2 of 12 more that had been set aside as poorer tests. It grew a conducting nitride in 2 of 10 that did, and only from 450 °C. Of 28 that gave an oxide, another nitride or nothing, it wrongly grew the conductor in 11 (4 with that crowding), and nothing in 14. With O₂ or O₃ as the only co-reactant, all 12 processes of Co, Cu, Ni and W really gave oxides, but it gave the metal in 7. It was off by a mean 122 K (23% of the absolute temperature; +89 K with its sign) in 11 lowest reported temperatures of growth, most of all on the nitrides, against 79 K for guessing their median. In 11 temperatures of decomposition, many only bounds and none on Cu or Ni, it was off by 264 K (51%; +264 K), or 135 K (26%; +84 K) with graphite, against 66 K. Those figures count as 650 °C the 2 that didn't grow below that, and the 7 that didn't decompose (1 with graphite)."], "members": [{"member": "CoSi(100)", "note": "None up to 923 K in RPBE. Perhaps lower in rev-vdW-DF2, r²SCAN+rVV10 and optB88-vdW. At 525 to 550 °C in optB88-vdW the deposit rises in step with the precursor's dose, though the precursor alone deposits almost nothing. That run has only the shared steps, and may crowd the precursor's own O, N or Si differently, so either result may be false. The precursor's carbon has no sink in the model's main runs, so any that stays shuts the face, and limits the growth by assumption. A lack of deposition by the precursor alone, or a window's upper end, is therefore no sign that it's stable. In the other limit, if its carbon can also become graphite with no barrier, which may be too easy, the precursor alone first goes on depositing at 275 °C in rev-vdW-DF2. Only bare C atoms and chains become graphite, so any other fragments can jam the face, and delay that by over 100 K.", "rev-vdW-DF2": 323.0, "r²SCAN+rVV10": 323.0, "optB88-vdW": 323.0}, {"member": "CoSi₂(110)", "note": "None up to 923 K in RPBE. Perhaps lower in rev-vdW-DF2, r²SCAN+rVV10 and optB88-vdW. The precursor's carbon has no sink in the model's main runs, so any that stays shuts the face, and limits the growth by assumption. A lack of deposition by the precursor alone, or a window's upper end, is therefore no sign that it's stable. In the other limit, if its carbon can also become graphite with no barrier, which may be too easy, the precursor alone first goes on depositing at 500 °C in rev-vdW-DF2. Only bare C atoms and chains become graphite, so any other fragments can jam the face, and delay that by over 100 K.", "rev-vdW-DF2": 323.0, "r²SCAN+rVV10": 323.0, "optB88-vdW": 323.0}, {"member": "CoSi₂(111)", "note": "None up to 923 K in RPBE. Perhaps lower in rev-vdW-DF2, r²SCAN+rVV10 and optB88-vdW. Any metal from the precursor by itself grows at this compound face's rates, though it would soon cover the face, so such growth may be false. The precursor's carbon has no sink in the model's main runs, so any that stays shuts the face, and limits the growth by assumption. A lack of deposition by the precursor alone, or a window's upper end, is therefore no sign that it's stable. In the other limit, if its carbon can also become graphite with no barrier, which may be too easy, the precursor alone still stops up to 650 °C in rev-vdW-DF2. Other residues, or fragments that don't reach bare C, can still shut the face, so that is no sign of stability either.", "rev-vdW-DF2": 323.0, "r²SCAN+rVV10": 323.0, "optB88-vdW": 323.0}], "agreement": {"margin": 25.0, "all methods": {"on_each_member's_sign": {"agree": 3, "disagree": 0}, "on_each_pair's_order": {"agree": 0, "disagree": 0, "too_close_to_tell": 3}}, "r²SCAN+rVV10 against rev-vdW-DF2": {"on_each_member's_sign": {"agree": 3, "disagree": 0}, "on_each_pair's_order": {"agree": 0, "disagree": 0, "too_close_to_tell": 3}, "mean_difference": 0.0, "mean_absolute_difference_as_percent_of_the_mean_size": 0.0, "mean_absolute_difference_in_changes_between_members_as_percent_of_their_mean_size": null}, "optB88-vdW against rev-vdW-DF2": {"on_each_member's_sign": {"agree": 3, "disagree": 0}, "on_each_pair's_order": {"agree": 0, "disagree": 0, "too_close_to_tell": 3}, "mean_difference": 0.0, "mean_absolute_difference_as_percent_of_the_mean_size": 0.0, "mean_absolute_difference_in_changes_between_members_as_percent_of_their_mean_size": null}}}, {"quantity": "the lowest temperature at which the precursor by itself goes on depositing if its carbon can also become graphite with no barrier, in K", "methods_and_checks": ["Our own mean-field simulations of thermal ALD on one face of the film, every 25 °C from 50 to 650 °C, with rate constants from plane-wave DFT: rev-vdW-DF2's structures and vibrations, and each functional's single points. Doses are 10 Pa of the precursor for 2 s and 100 Pa of each co-reactant for 10 s. optB88-vdW is close kin to rev-vdW-DF2, and RPBE has no dispersion, which can give a molecule a false barrier to landing. The model has only the film's own surface and buries free carbon only where a quantity says so, so it can miss the decomposition that ends a real window. It assumes that by-products never return, so that an uphill cycle can run, that a dose of Si or B limits itself, and that just one layer of a compound film can react in a cycle, and mixes freely. It also assumes that H and a co-reactant's own species don't crowd the precursor's, though in DFT's layers they do. Many windows rest on that, so a note gives rev-vdW-DF2's value with shared crowding where it differs. Each cycle has its own list of steps, whose choice can change a carbon-bearing precursor's growth hundreds of times, and decide whether there is any. A full layer can jam, since a step's products need their whole size in it, which can give a false lack of growth. Growth can be very sensitive to those sizes: making one residue 7% smaller cut one cycle's a hundredfold, and giving fragments that differ only in H their own sizes, in place of one, moved some onsets by over 200 K, in several functionals alike. Growth counts as the film's where it's near its composition, the precursor doesn't go on depositing with its residues, and no one foreign solid stays favoured, with over one atom a nm² of its foreign elements on the face, through all the doses (in unlimited growth, the precursor's) of the last cycle, or of most of the last ones where they swing. One usually is after some dose, so a real film may be impure. Growth doesn't count as self-limited where a longer dose of the precursor, or of a co-reactant with Al or Zn, was found to raise the deposit steeply, to several layers. All four functionals put every checked deposition from a halide, a carbonyl or RuO4 too far uphill, by about half of its enthalpy's mean size, so a lack of growth, or etching, may be false even where they agree. This model missed our pass mark against published processes (70% of each outcome right, and temperatures within 50 K, better than guessing their median and 75% in order). So did an earlier version, whose cases guided its changes. It ran at its own doses, on flat faces, and is fitted to no case, but wasn't built blind to any. Growth counted, self-limited or not, at any temperature that the paper tried, unless one foreign solid stayed favoured. The figures are rev-vdW-DF2's. Its new cases are too few for a pass. Of 6 processes that grew the metal, it grew it in 3, but all of those are just old cases with one more dose. In 6 that grew an oxide or a nitride, it grew no metal, but nothing else either. For 7 precursors, its temperatures of decomposition were a mean 219 K from the published ones (42% of the absolute temperature; +162 K with its sign), or 120 K (23%; +40 K) if their carbon can become graphite, against 85 K for guessing their median. Many of the published ones are only upper bounds, and one is disputed. On the old cases, which are no test of the changes, it grew the metal in 19 of the 24 that did (RPBE in 4, and rev-vdW-DF2 in 2 if every adsorbate crowds every other), and wrongly in 3 of the 11 that didn't. It was off by 78 K (16%; +58 K) in 18 lowest reported temperatures of growth, against 47 K for guessing, and by 267 K (50%; +255 K) in 8 of decomposition, or 126 K (24%; +37 K) with graphite, against 86 K. Temperatures outside 50 to 650 °C count as those ends, and without graphite 9 of the 15 precursors didn't decompose below 650 °C. Most of the processes that grew the metal burn the ligands of Ru, Rh or Ir, and none confirms the model's growth from a chloride, or of a silicide or an aluminide. The model also missed our pass mark on published processes for Co, Cu, Ni, Pt, W and four nitrides, with no silicide or aluminide among them. They were listed beforehand, but the model was then changed after runs on closely related cycles, and a few weren't calculated. In rev-vdW-DF2 it grew the metal in 13 of 15 that did (7 if every adsorbate crowds every other, and 4 in RPBE), though two of those were only a Cu precursor's own decomposition. The count stayed at 13 until more of nitrogen's steps were added, which made it 14, but that came after these results had been seen, so the gain is no test. It grew the metal in just 2 of 12 more that had been set aside as poorer tests. It grew a conducting nitride in 2 of 10 that did, and only from 450 °C. Of 28 that gave an oxide, another nitride or nothing, it wrongly grew the conductor in 11 (4 with that crowding), and nothing in 14. With O₂ or O₃ as the only co-reactant, all 12 processes of Co, Cu, Ni and W really gave oxides, but it gave the metal in 7. It was off by a mean 122 K (23% of the absolute temperature; +89 K with its sign) in 11 lowest reported temperatures of growth, most of all on the nitrides, against 79 K for guessing their median. In 11 temperatures of decomposition, many only bounds and none on Cu or Ni, it was off by 264 K (51%; +264 K), or 135 K (26%; +84 K) with graphite, against 66 K. Those figures count as 650 °C the 2 that didn't grow below that, and the 7 that didn't decompose (1 with graphite)."], "members": [{"member": "CoSi(100)", "note": "No temperature can be given in RPBE. At 525 to 550 °C in optB88-vdW the deposit rises in step with the precursor's dose, though the precursor alone deposits almost nothing. That run has only the shared steps, and may crowd the precursor's own O, N or Si differently, so either result may be false. The precursor's carbon has no sink in the model's main runs, so any that stays shuts the face, and limits the growth by assumption. A lack of deposition by the precursor alone, or a window's upper end, is therefore no sign that it's stable. In the other limit, if its carbon can also become graphite with no barrier, which may be too easy, the precursor alone first goes on depositing at 275 °C in rev-vdW-DF2. Only bare C atoms and chains become graphite, so any other fragments can jam the face, and delay that by over 100 K.", "rev-vdW-DF2": 548.0, "r²SCAN+rVV10": 573.0, "optB88-vdW": 573.0}, {"member": "CoSi₂(110)", "note": "No temperature can be given in RPBE. With shared crowding, none. The precursor's carbon has no sink in the model's main runs, so any that stays shuts the face, and limits the growth by assumption. A lack of deposition by the precursor alone, or a window's upper end, is therefore no sign that it's stable. In the other limit, if its carbon can also become graphite with no barrier, which may be too easy, the precursor alone first goes on depositing at 500 °C in rev-vdW-DF2. Only bare C atoms and chains become graphite, so any other fragments can jam the face, and delay that by over 100 K.", "rev-vdW-DF2": 773.0, "r²SCAN+rVV10": 848.0, "optB88-vdW": 773.0}, {"member": "CoSi₂(111)", "note": "No temperature can be given in rev-vdW-DF2, r²SCAN+rVV10 and RPBE. Any metal from the precursor by itself grows at this compound face's rates, though it would soon cover the face, so such growth may be false. The precursor's carbon has no sink in the model's main runs, so any that stays shuts the face, and limits the growth by assumption. A lack of deposition by the precursor alone, or a window's upper end, is therefore no sign that it's stable. In the other limit, if its carbon can also become graphite with no barrier, which may be too easy, the precursor alone still stops up to 650 °C in rev-vdW-DF2. Other residues, or fragments that don't reach bare C, can still shut the face, so that is no sign of stability either.", "optB88-vdW": 873.0}], "agreement": {"margin": 25.0, "all methods": {"on_each_member's_sign": {"agree": 2, "disagree": 0}, "on_each_pair's_order": {"agree": 1, "disagree": 0}}, "rev-vdW-DF2 against optB88-vdW": {"on_each_member's_sign": {"agree": 2, "disagree": 0}, "on_each_pair's_order": {"agree": 1, "disagree": 0}, "mean_difference": -12.5, "mean_absolute_difference_as_percent_of_the_mean_size": 1.9, "mean_absolute_difference_in_changes_between_members_as_percent_of_their_mean_size": 12.5}, "r²SCAN+rVV10 against optB88-vdW": {"on_each_member's_sign": {"agree": 2, "disagree": 0}, "on_each_pair's_order": {"agree": 1, "disagree": 0}, "mean_difference": 37.5, "mean_absolute_difference_as_percent_of_the_mean_size": 5.6, "mean_absolute_difference_in_changes_between_members_as_percent_of_their_mean_size": 37.5}}}, {"quantity": "the width of the film's window of self-limited growth up to 400 °C, in K (25 for each temperature in it)", "methods_and_checks": ["Our own mean-field simulations of thermal ALD on one face of the film, every 25 °C from 50 to 650 °C, with rate constants from plane-wave DFT: rev-vdW-DF2's structures and vibrations, and each functional's single points. Doses are 10 Pa of the precursor for 2 s and 100 Pa of each co-reactant for 10 s. optB88-vdW is close kin to rev-vdW-DF2, and RPBE has no dispersion, which can give a molecule a false barrier to landing. The model has only the film's own surface and buries free carbon only where a quantity says so, so it can miss the decomposition that ends a real window. It assumes that by-products never return, so that an uphill cycle can run, that a dose of Si or B limits itself, and that just one layer of a compound film can react in a cycle, and mixes freely. It also assumes that H and a co-reactant's own species don't crowd the precursor's, though in DFT's layers they do. Many windows rest on that, so a note gives rev-vdW-DF2's value with shared crowding where it differs. Each cycle has its own list of steps, whose choice can change a carbon-bearing precursor's growth hundreds of times, and decide whether there is any. A full layer can jam, since a step's products need their whole size in it, which can give a false lack of growth. Growth can be very sensitive to those sizes: making one residue 7% smaller cut one cycle's a hundredfold, and giving fragments that differ only in H their own sizes, in place of one, moved some onsets by over 200 K, in several functionals alike. Growth counts as the film's where it's near its composition, the precursor doesn't go on depositing with its residues, and no one foreign solid stays favoured, with over one atom a nm² of its foreign elements on the face, through all the doses (in unlimited growth, the precursor's) of the last cycle, or of most of the last ones where they swing. One usually is after some dose, so a real film may be impure. Growth doesn't count as self-limited where a longer dose of the precursor, or of a co-reactant with Al or Zn, was found to raise the deposit steeply, to several layers. All four functionals put every checked deposition from a halide, a carbonyl or RuO4 too far uphill, by about half of its enthalpy's mean size, so a lack of growth, or etching, may be false even where they agree. This model missed our pass mark against published processes (70% of each outcome right, and temperatures within 50 K, better than guessing their median and 75% in order). So did an earlier version, whose cases guided its changes. It ran at its own doses, on flat faces, and is fitted to no case, but wasn't built blind to any. Growth counted, self-limited or not, at any temperature that the paper tried, unless one foreign solid stayed favoured. The figures are rev-vdW-DF2's. Its new cases are too few for a pass. Of 6 processes that grew the metal, it grew it in 3, but all of those are just old cases with one more dose. In 6 that grew an oxide or a nitride, it grew no metal, but nothing else either. For 7 precursors, its temperatures of decomposition were a mean 219 K from the published ones (42% of the absolute temperature; +162 K with its sign), or 120 K (23%; +40 K) if their carbon can become graphite, against 85 K for guessing their median. Many of the published ones are only upper bounds, and one is disputed. On the old cases, which are no test of the changes, it grew the metal in 19 of the 24 that did (RPBE in 4, and rev-vdW-DF2 in 2 if every adsorbate crowds every other), and wrongly in 3 of the 11 that didn't. It was off by 78 K (16%; +58 K) in 18 lowest reported temperatures of growth, against 47 K for guessing, and by 267 K (50%; +255 K) in 8 of decomposition, or 126 K (24%; +37 K) with graphite, against 86 K. Temperatures outside 50 to 650 °C count as those ends, and without graphite 9 of the 15 precursors didn't decompose below 650 °C. Most of the processes that grew the metal burn the ligands of Ru, Rh or Ir, and none confirms the model's growth from a chloride, or of a silicide or an aluminide. The model also missed our pass mark on published processes for Co, Cu, Ni, Pt, W and four nitrides, with no silicide or aluminide among them. They were listed beforehand, but the model was then changed after runs on closely related cycles, and a few weren't calculated. In rev-vdW-DF2 it grew the metal in 13 of 15 that did (7 if every adsorbate crowds every other, and 4 in RPBE), though two of those were only a Cu precursor's own decomposition. The count stayed at 13 until more of nitrogen's steps were added, which made it 14, but that came after these results had been seen, so the gain is no test. It grew the metal in just 2 of 12 more that had been set aside as poorer tests. It grew a conducting nitride in 2 of 10 that did, and only from 450 °C. Of 28 that gave an oxide, another nitride or nothing, it wrongly grew the conductor in 11 (4 with that crowding), and nothing in 14. With O₂ or O₃ as the only co-reactant, all 12 processes of Co, Cu, Ni and W really gave oxides, but it gave the metal in 7. It was off by a mean 122 K (23% of the absolute temperature; +89 K with its sign) in 11 lowest reported temperatures of growth, most of all on the nitrides, against 79 K for guessing their median. In 11 temperatures of decomposition, many only bounds and none on Cu or Ni, it was off by 264 K (51%; +264 K), or 135 K (26%; +84 K) with graphite, against 66 K. Those figures count as 650 °C the 2 that didn't grow below that, and the 7 that didn't decompose (1 with graphite)."], "members": [{"member": "CoSi(100)", "note": "At 525 to 550 °C in optB88-vdW the deposit rises in step with the precursor's dose, though the precursor alone deposits almost nothing. That run has only the shared steps, and may crowd the precursor's own O, N or Si differently, so either result may be false. The precursor's carbon has no sink in the model's main runs, so any that stays shuts the face, and limits the growth by assumption. A lack of deposition by the precursor alone, or a window's upper end, is therefore no sign that it's stable. In the other limit, if its carbon can also become graphite with no barrier, which may be too easy, the precursor alone first goes on depositing at 275 °C in rev-vdW-DF2. Only bare C atoms and chains become graphite, so any other fragments can jam the face, and delay that by over 100 K. Growth counts as self-limited at 575 to 600 °C in optB88-vdW, but may not be saturated, since at up to 100 K less the deposit rises steeply with a longer dose.", "rev-vdW-DF2": 0.0, "r²SCAN+rVV10": 0.0, "optB88-vdW": 0.0, "RPBE": 0.0}, {"member": "CoSi₂(110)", "note": "The precursor's carbon has no sink in the model's main runs, so any that stays shuts the face, and limits the growth by assumption. A lack of deposition by the precursor alone, or a window's upper end, is therefore no sign that it's stable. In the other limit, if its carbon can also become graphite with no barrier, which may be too easy, the precursor alone first goes on depositing at 500 °C in rev-vdW-DF2. Only bare C atoms and chains become graphite, so any other fragments can jam the face, and delay that by over 100 K.", "rev-vdW-DF2": 0.0, "r²SCAN+rVV10": 0.0, "optB88-vdW": 0.0, "RPBE": 0.0}, {"member": "CoSi₂(111)", "note": "Any metal from the precursor by itself grows at this compound face's rates, though it would soon cover the face, so such growth may be false. The precursor's carbon has no sink in the model's main runs, so any that stays shuts the face, and limits the growth by assumption. A lack of deposition by the precursor alone, or a window's upper end, is therefore no sign that it's stable. In the other limit, if its carbon can also become graphite with no barrier, which may be too easy, the precursor alone still stops up to 650 °C in rev-vdW-DF2. Other residues, or fragments that don't reach bare C, can still shut the face, so that is no sign of stability either.", "rev-vdW-DF2": 0.0, "r²SCAN+rVV10": 0.0, "optB88-vdW": 0.0, "RPBE": 0.0}], "agreement": {"margin": 25.0, "all methods but RPBE": {"on_each_member's_sign": {"agree": 0, "disagree": 0, "too_close_to_tell": 3}, "on_each_pair's_order": {"agree": 0, "disagree": 0, "too_close_to_tell": 3}}, "all methods": {"on_each_member's_sign": {"agree": 0, "disagree": 0, "too_close_to_tell": 3}, "on_each_pair's_order": {"agree": 0, "disagree": 0, "too_close_to_tell": 3}}, "r²SCAN+rVV10 against rev-vdW-DF2": {"on_each_member's_sign": {"agree": 0, "disagree": 0, "too_close_to_tell": 3}, "on_each_pair's_order": {"agree": 0, "disagree": 0, "too_close_to_tell": 3}, "mean_difference": 0.0, "mean_absolute_difference_as_percent_of_the_mean_size": null, "mean_absolute_difference_in_changes_between_members_as_percent_of_their_mean_size": null}, "optB88-vdW against rev-vdW-DF2": {"on_each_member's_sign": {"agree": 0, "disagree": 0, "too_close_to_tell": 3}, "on_each_pair's_order": {"agree": 0, "disagree": 0, "too_close_to_tell": 3}, "mean_difference": 0.0, "mean_absolute_difference_as_percent_of_the_mean_size": null, "mean_absolute_difference_in_changes_between_members_as_percent_of_their_mean_size": null}, "RPBE against rev-vdW-DF2": {"on_each_member's_sign": {"agree": 0, "disagree": 0, "too_close_to_tell": 3}, "on_each_pair's_order": {"agree": 0, "disagree": 0, "too_close_to_tell": 3}, "mean_difference": 0.0, "mean_absolute_difference_as_percent_of_the_mean_size": null, "mean_absolute_difference_in_changes_between_members_as_percent_of_their_mean_size": null}}}]}